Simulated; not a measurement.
{"title": "Diffusion of Ru through ordered TiTaN₂, as an interstitial", "series": ["Guests in ordered TiTaN₂, between the sites", "Ru in conducting nitrides, between the sites"], "method": "Plane-wave PAW DFT in our DFT code, in a neutral periodic cell of the ideal crystal, of fixed size, at 0 K, with no zero-point energy or spin–orbit coupling. The learned potential PET-OMat-S 1.0 proposed starting structures, and gives none of the values. r²SCAN relaxed them with quicker settings: a 2×2×2 k-mesh, a smearing of 0.2 eV, coarser grids, larger cores for a host's late metals, and plane waves that fade out around 390 eV. r²SCAN's energies are single points at those structures, on a 6×6×6 mesh (interpolated from a coarser one) with that cutoff at 510 eV and a search for lower electronic and magnetic states, and are extrapolated from a smearing of 0.1 eV to none. PBEsol, RPBE and optB86b-vdW gave single points on the coarse mesh, with spin only where r²SCAN has moments and with those structures stretched to each one's own lattice, and take r²SCAN's correction for the mesh. HSE06 did likewise at r²SCAN's lattice, for r²SCAN's lowest form and highest saddle alone, though a hybrid on so coarse a mesh is unreliable in a conductor. Tantalum has 13 valence electrons.", "search": "The potential found 12 forms and tried 43 paths between them. r²SCAN then made 14 relaxations, screened the saddles that could matter by single points, and made 2 climbing-image elastic bands, from bent starts. No saddle's vibrations were calculated. The search lets the guest push out a host atom that stays near, but adds no other defect to the ideal crystal. This is diffusion through the perfect lattice, while in a real film grain boundaries are often much faster.", "definitions": "The migration barrier is the highest saddle of the lowest path found on which the guest can travel without end, over the defect's lowest form. The highest saddle over the guest's own element is the solution energy plus the barrier. The guest comes from hexagonal close-packed Ru. A relaxation volume is by how much the defect would swell the crystal at a fixed shape (which the bulk modulus also assumes), and directions are on the conventional cell's three axes.", "known_errors": "Interstitials' barriers in compounds haven't been checked against measurements. In tests, a final mesh 1.6 times as dense moved 9 barriers by 0.01 eV on average (0.4% of their size, and 0.03 eV at most), and 21 vacancies' formation energies by 0.03 eV on average (1.4% of their size, and 0.13 eV at most). Cells of twice the size moved 14 barriers by 0.09 eV on average (3.0% of their size, and 0.39 eV at most), and 12 vacancies' formation energies by 0.07 eV on average (2.3% of their size, and 0.29 eV at most). VASP in our DFT code's place moved 7 barriers by 0.01 eV on average (0.3% of their size, and 0.02 eV at most), and 4 vacancies' formation energies by 0.01 eV on average (0.3% of their size, and 0.02 eV at most). The search can miss a lower path or form. Of 53 routes that a test searched again, twice as hard and with other potentials, 4 ended with a saddle or a resting form over 0.1 eV lower, and 2 with one that much higher, by up to 23% of the barrier. ", "host": {"name": "ordered TiTaN₂", "structure": "rock salt with its two metals in the γ-LiFeO₂ order, as a model of the random alloy", "space_group": "I4_1/amd (141)", "r²SCAN lattice constants, Å": [4.319, 4.319, 8.647], "r²SCAN bulk modulus, GPa": 322, "supercell": "128 sites, at least 12.22 Å from their images", "formation energy, eV per atom": {"r²SCAN": -1.5, "PBEsol": -1.53, "RPBE": -1.12, "optB86b-vdW": -1.53}, "r²SCAN mean Bader charges, e": {"Ti": 1.74, "Ta": 2.06, "N": -1.9}}, "values": {"migration barrier, eV": {"r²SCAN": 0.92, "PBEsol": 0.69, "RPBE": 0.77, "optB86b-vdW": 0.72, "HSE06": 1.1}, "solution energy, eV": {"r²SCAN": 7.7, "PBEsol": 8.41, "RPBE": 7.6, "optB86b-vdW": 8.1}, "highest saddle over the guest's own element, eV": {"r²SCAN": 8.62, "PBEsol": 9.11, "RPBE": 8.37, "optB86b-vdW": 8.82}, "directions": "That barrier is for travel along [0 1 0] or any equivalent.", "migration barrier in all three dimensions, eV": {"r²SCAN": 1.09, "PBEsol": 0.76, "RPBE": 0.91, "optB86b-vdW": 0.82}, "agreement": "r²SCAN, PBEsol, RPBE and optB86b-vdW put the migration barrier from 0.69 to 0.92 eV, a spread of 25% of r²SCAN's value."}, "rates": {"about": "Each is log₁₀ of a rate in s⁻¹, as ν exp(−E/kT) with that functional's energy. ν is 3.8 THz, the frequency in a sine-shaped well of the limiting hop's r²SCAN height, length and mass. That leaves out the entropy and the number of equivalent hops, which can add two or more decades, and an error of 0.1 eV is 0.75 decades at 400 °C.", "one interstitial's passages over the highest saddle": {"100 °C": {"r²SCAN": 0.1, "PBEsol": 3.2, "RPBE": 2.2, "optB86b-vdW": 2.8}, "400 °C": {"r²SCAN": 5.7, "PBEsol": 7.4, "RPBE": 6.8, "optB86b-vdW": 7.2}, "800 °C": {"r²SCAN": 8.2, "PBEsol": 9.3, "RPBE": 9.0, "optB86b-vdW": 9.2}}}, "the lowest form, in r²SCAN": {"form": "The guest lies off the sites, 1.55 Å from the nearest.", "guest's nearest atoms' distances, Å": {"N": [2.0, 2.0, 2.37, 2.37], "Ti": [2.17, 2.18]}, "guest's Bader charge, e": -0.13, "guest's Bader volume, Å³": 12.8, "guest's moment, μB": 0.0, "relaxation volume, Å³": 24.3, "atoms around the guest (x y z from it, Å)": "N -1.41 -0.28 1.38; N 1.42 -0.28 -1.38; Ti -1.47 -0.62 -1.48; Ti 1.47 -0.62 1.48; N -1.07 1.81 -1.09; N 1.08 1.81 1.09; Ta -1.21 1.96 1.21; Ta 1.21 1.96 -1.21; Ta -1.02 -2.37 0.98; Ta 1.03 -2.37 -0.98; N -1.14 -2.61 -1.22; N 1.15 -2.61 1.22"}, "the highest saddle, in r²SCAN": {"on a hop in which": "the guest moves 1.63 Å", "guest's nearest atoms' distances, Å": {"N": [1.95, 1.96, 2.49, 2.5], "Ti": [2.01], "Ta": [2.4]}, "guest's Bader charge, e": -0.14, "guest's Bader volume, Å³": 13.1, "guest's moment, μB": 0.0, "relaxation volume, Å³": 23.5, "atoms around the guest (x y z from it, Å)": "N 0.01 -1.72 -0.93; N 0.01 0.97 1.70; Ti 0.00 1.46 -1.38; Ta 0.01 -1.64 1.76; N -2.14 0.94 -0.84; N 2.16 0.95 -0.84; Ta -2.17 -1.37 -0.68; Ta 2.18 -1.36 -0.68; Ti -2.14 0.74 1.40; Ti 2.15 0.74 1.40; N -2.15 -1.40 1.53; N 2.17 -1.40 1.53; Ti 0.01 -1.33 -2.92; N 0.01 0.79 -3.17; N 0.01 3.26 -0.71; Ta 0.01 3.09 1.52"}, "path": {"about": "Energies here are r²SCAN's with the quicker settings, over form A, which is the lowest with the final ones. These hops can be repeated without end, and each round advances the guest by 2.16 Å along [0 1 0] on average.", "forms": {"A": {"energy, eV": 0.0, "form": "The guest lies off the sites, 1.55 Å from the nearest."}, "B": {"energy, eV": -0.06, "form": "The guest lies off the sites, 1.25 Å from the nearest. Empty or shared site: Ti (1.2 Å from the guest). An atom of Ti (2.1 Å from the guest) lies off the sites, 1.94 Å from an atom of N."}}, "hops": [{"from": "B", "to": "B", "in which": "the guest moves 1.63 Å", "top, eV": 0.89}]}, "run_times": ["r²SCAN relaxation of the perfect supercell, in our DFT code (128 atoms): 82 s on 16 vCPUs (AMD EPYC).", "r²SCAN single points at the full cutoff, on the fine mesh with a search for lower electronic states, and on the coarse mesh, in our DFT code, 5 runs (128 to 129 atoms): 733 to 986 s each on 32 vCPUs (AMD EPYC).", "single points in PBEsol, RPBE, optB86b-vdW, in our DFT code, 2 runs (128 to 129 atoms): 118 to 937 s each on 8 vCPUs (AMD EPYC).", "relaxations of a reference crystal or molecule in each functional, in our DFT code, 10 runs (1 to 8 atoms): 5 to 110 s each on 8 vCPUs (AMD EPYC).", "a search for forms and paths with the learned potential PET-OMat-S 1.0, which only proposes structures (129 atoms): 854 s on 8 vCPUs (AMD EPYC).", "a stretch of the search for the lowest path, which is many r²SCAN relaxations and elastic bands, in our DFT code, 2 runs (129 atoms): 545 to 2,915 s each on 16 vCPUs (AMD EPYC).", "single points in HSE06, in our DFT code (129 atoms): 52 s on one H200."]}